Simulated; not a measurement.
{"formula": "Rb3TaH8", "space_group": "C2/c", "property": "effective masses", "method": {"name": "r²SCAN without spin–orbit coupling or phonons, as the bare bands' conductivity masses, averaged over each edge's carriers at 300 K", "program": "The DFT code and BoltzTraP2 26.3.1", "known_error": "We have no test on bands as narrow as its holes', whose masses depend strongly on the functional, and whose real carriers often hop as small polarons, while in our tests the electrons' masses of 12 semiconductors were 8% off HSE06's."}, "notes": ["A carrier's mass is the harmonic mean over directions.", "The distance to the next band is the least at one k-point, among the states within 0.1 eV of the edge.", "A density-of-states mass gives the effective density of states at 300 K, and can lie under the conductivity mass where a band isn't parabolic.", "Spin–orbit coupling on its heavy atoms can change the masses markedly.", "Coordinates of k are in the reciprocal axes of the conventional cell.", "The remaining notes are on the crystal's structure and ground state.", "The gap in r²SCAN is typically 20 to 30% too narrow, by our tests."], "structure": {"cell": {"a": 11.027, "b": 6.656, "c": 10.811, "beta": 104.99}, "sites": [["Rb", "4c", 0.25, 0.25, 0], ["Rb", "8f", 0.1243, 0.2438, 0.6233], ["Ta", "4e", 0, 0.2599, 0.25], ["H", "8f", 0.0605, 0.4539, 0.3777], ["H", "8f", 0.0429, 0.1526, 0.1114], ["H", "8f", 0.1238, 0.0691, 0.3273], ["H", "8f", 0.1435, 0.3691, 0.2245]], "relaxed_in": "r²SCAN", "starting_structure": "a guess, made by putting other elements into another crystal's structure, and relaxing or resizing it with learned potentials"}, "values": {"electron_mass_mₑ": 1.0, "electron_masses_by_direction_mₑ": {"along b": 0.94, "at 8° from [101]": 0.95, "at 6° from [10−1]": 1.3}, "electron_density_of_states_mass_mₑ": 1.0, "effective_density_of_conduction_states_at_300_K_per_cm3": 2.5e+19, "conduction_bottom_at": "zone-boundary point k = (1, 0, 0)", "distance_to_the_next_conduction_band_eV": 0.35, "hole_mass_mₑ": 11, "hole_masses_by_direction_mₑ": {"at 7° from [101]": 8.8, "along b": 11, "at 8° from [10−1]": 15}, "hole_density_of_states_mass_mₑ": 8.7, "effective_density_of_valence_states_at_300_K_per_cm3": 6.5e+20, "valence_top_at": "zone-boundary point k = (1, 0, 0)", "distance_to_the_next_valence_band_eV": 0.0}, "ground_state": {"method": "r²SCAN", "program": "dft", "energy_above_hull_meV_per_atom": 0, "magnetic_order": "none"}, "run_times": {"this_property": ["r²SCAN single point with band energies, 5 runs (24 atoms, 30 k-points): from 6 s (bands at 54 k-points) to 14 s (bands at 183 k-points) on 16 vCPUs, summing to 51 s.", "BoltzTraP2, band interpolation and Boltzmann transport (24 atoms, 10 bands, 270 irreducible k-points): 6 s on 4 vCPUs (Intel Xeon).", "Together these used 14 vCPU-minutes."]}}